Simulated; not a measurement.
{"reaction": "NiCp2 + SiH4 → Ni(SiH3)Cp + CpH", "what": "Silylation in the gas: the SiH3 of SiH4 takes the place of Cp on Ni, and that leaves with its H.", "abbreviations": {"CpH": "cyclopentadiene, C5H6", "Cp": "cyclopentadienyl, C5H5"}, "about": "One reaction of two uncharged molecules in the gas. The first is a precursor for atomic layer or chemical vapour deposition, a fragment of one or the product of its earlier exchanges, and the other a co-reactant, etchant, by-product or radical that it may meet. Such reactions run where doses overlap, and are only analogues of those on a surface. The reaction was listed by rule, so the same pair may react faster in another way, and its molecules may never have been made. Each is taken as a monomer, though some, such as BH3 and many of Al's, dimerise. Formulas show which atoms are joined, and no multiple bonds.", "method": {"program": "PySCF 2.15.1, in Gaussian basis sets with density fitting. Elements beyond Kr have scalar-relativistic core potentials, and lighter ones no relativity.", "search": "The learned potential OrbMol-v2 searched each molecule's shapes, conformers and spins. It sought the path from random guesses with the bonds half made, and by drawing the free molecules together, and followed each saddle down on both sides. Isomers of one complex are taken to interconvert freely.", "structures": "The lowest few forms of each molecule and the lowest path's saddles were relaxed in ωB97X-D3(BJ), in def2-TZVP with def2-SVP on C and H. So were that path's intermediates, and the reactants' complex and the deepest one where the potential binds them by over 34 kJ/mol, in one whole spin. That functional also gave the harmonic vibrations (by finite differences), the dipoles, the Mayer bond orders and the Hirshfeld charges, whose free atoms are spherical, spin-restricted Hartree–Fock ones.", "energies": "Single points on those structures in def2-TZVPD, with no counterpoise correction. ωB97M-V is the main method, and each molecule has the spin that is lowest in it. Open shells are unrestricted, and so is a singlet saddle, pair's complex or molecule with a partly filled d shell, where ωB97X-D3(BJ) finds that lower. Those states were tested for stability only in that functional, from which the others start. The d⁰ molecules of Cr, Ru and Os were tested too, unless a doubt says otherwise, but are taken as open shells only where all four functionals prefer that by 8 kJ/mol or more, since exact exchange favours it. Other singlet molecules are restricted and untested. r²SCAN has no exact exchange, and usually puts barriers too low. Spin–orbit coupling is left out, but for the levels of free O, OH and halogen atoms, which are from separate first-order PBE0 runs in our DFT code.", "thermal_terms": "Ideal gases at 1 bar, of rigid rotors with unscaled harmonic vibrations, each in one conformer. The entropy of modes under about 100 cm⁻¹ is damped by Grimme's formula. All the methods share these terms.", "rates": "Transition-state theory from the free reactants over each saddle, with Eckart's tunnelling. That is in series with their meeting, as hard spheres 5 Å across, and with the products' parting, by detailed balance with such a meeting (or for a single product, with its falling apart at kT/h). They're forward rates, in the limit of high pressure, with any complex in a steady state. An error of 10 kJ/mol changes one eightfold at 300 °C. The shared entropies' error can be tenfold too, and isn't in the spread."}, "known_errors": ["Against measurements on small molecules, ωB97M-V missed three of our five marks. Its reaction enthalpies are off by 7 kJ/mol on average (8%) in 27 cases with no transition metal, which passed, and by 20 (24%) in 14 with one, which missed. Its 16 rates of abstraction are off threefold on average, which passed. Its 12 other rates are off twentyfold, and their changes between like cases by 106%, which missed. The worst are its only two of transition metals: Ti(NMe2)4 with NH3 is ten million times too slow, for no known reason, and Fe(CO)4 with H2, which changes spin, 20,000 times too fast. Its 20 activation energies are off by 7 kJ/mol (42%), which missed. In that order CCSD(T), which lacks that Ti case, is off by 6%, 16%, elevenfold, eightfold and 21%. Four more cases have no calculated rate. Nearly all the rates are of silanes and germanes, and none is of Mo, W, Ru, Rh or Ir, nor of an exchange between centres, a silylation, an addition to an oxo or a transfer of O.", "In 47 random cases with a rate, most of them small, a separate search from other random starts gave one over ten times higher in 1 (2%), by 300,000 times, and over ten times lower in 2.", "DFT refines only the potential's lowest saddle for a stage, unless that fails. "], "molecules": {"NiCp2": {"spin": "triplet", "other_spins_over_it_kJ_mol": {"singlet, as one determinant that mixes spins (⟨S²⟩ is 1.01 in ωB97M-V), so the pure spin's gap can be twice this": {"ωB97M-V": 43.0, "PW6B95-D3(BJ)": 38.5, "PBE0-D3(BJ)": 39.2, "r²SCAN-D4": 33.5}}, "reacting_bonds": ["Ni–C 2.19 Å, order 0.37; summed over that group's 5 donor atoms, 1.87"], "charges_e": ["Ni +0.23"], "dipole_D": 0.0, "symmetry_number": 10}, "SiH4": {"spin": "singlet", "reacting_bonds": ["H–Si 1.48 Å, order 0.96"], "dipole_D": 0.0, "symmetry_number": 12}, "Ni(SiH3)Cp": {"spin": "triplet", "other_spins_over_it_kJ_mol": {"singlet, as one determinant that mixes spins (⟨S²⟩ is 0.76 in ωB97M-V), so the pure spin's gap can be twice this": {"ωB97M-V": 35.0, "PW6B95-D3(BJ)": 33.7, "PBE0-D3(BJ)": 35.3, "r²SCAN-D4": 23.4}}, "reacting_bonds": ["Ni–Si 2.32 Å, order 0.95"], "charges_e": ["Ni +0.20"], "dipole_D": 3.24, "symmetry_number": 1}, "CpH": {"spin": "singlet", "reacting_bonds": ["H–C 1.11 Å, order 0.92"], "dipole_D": 0.49, "symmetry_number": 2}}, "reaction_enthalpy_at_298_K_kJ_mol": {"ωB97M-V": 146.4, "PW6B95-D3(BJ)": 151.3, "PBE0-D3(BJ)": 136.1, "r²SCAN-D4": 149.4, "range": "15.2 kJ/mol, 10% of their mean size", "signs": "agree"}, "of_which_zero_point_kJ_mol": 6.0, "reaction_entropy_at_298_K_J_mol_K": 65.6, "ωB97M-V_reaction_free_energy_at_1_bar_kJ_mol": {"100 °C": 122.1, "200 °C": 116.0, "300 °C": 110.0, "400 °C": 104.0}, "paths": [{"whole_spin": "triplet", "tries": 144, "path": "The lowest found. A lower one may exist.", "stages": [{"imaginary_mode_cm-1": "1354i", "enthalpy_over_the_free_reactants_at_298_K_kJ_mol": {"ωB97M-V": 169.9, "PW6B95-D3(BJ)": 163.7, "PBE0-D3(BJ)": 142.1, "r²SCAN-D4": 136.4, "range": "33.5 kJ/mol, 22% of their mean size", "signs": "agree"}, "of_which_zero_point_kJ_mol": -2.0, "entropy_at_298_K_J_mol_K": -123.1, "parting": ["Ni–C 2.17 Å, order 0.40; summed over that group's 5 donor atoms, 0.92", "H–Si 2.01 Å, order 0.29"], "forming": ["Ni–Si 2.39 Å, order 0.64", "H–C 1.45 Å, order 0.44"], "other_bonds_between_the_two": ["Ni–H 1.81 Å, order 0.22"], "charge_on_the_first_reactants_atoms_e": 0.1, "spin_on_them": 1.9, "structure_Å": "Ni 0.00 0.00 0.00; C -1.51 1.42 0.78; H -2.57 1.32 0.56; C -0.56 2.13 -0.01; H -0.77 2.67 -0.94; C 0.72 1.99 0.61; H 1.66 2.41 0.23; C 0.55 1.22 1.79; H 1.35 0.93 2.48; C -0.82 0.86 1.89; H -1.26 0.26 2.68; C 0.86 -1.89 0.62; H 0.78 -1.76 1.70; C -0.05 -2.66 -0.22; H -0.88 -3.26 0.17; C 0.65 -2.91 -1.46; H 0.24 -3.47 -2.31; C 1.77 -2.10 -1.49; H 2.44 -1.96 -2.33; C 1.90 -1.45 -0.20; H 2.75 -0.84 0.11; Si -0.71 -0.10 -2.28; H -0.93 -1.28 -3.16; H -2.00 0.66 -2.32; H 0.29 0.76 -2.98; H -0.65 -1.48 -0.82"}], "lowest_complexes_found": [{"what": "the products' complex", "enthalpy_over_the_free_reactants_at_298_K_kJ_mol": {"ωB97M-V": 106.3, "PW6B95-D3(BJ)": 114.4, "PBE0-D3(BJ)": 98.2, "r²SCAN-D4": 107.8, "range": "16.2 kJ/mol, 15% of their mean size", "signs": "agree"}, "entropy_at_298_K_J_mol_K": -100.2, "parting": ["Ni–C 2.52 Å, order 0.19; summed over that group's 5 donor atoms, 0.40", "H–Si 2.74 Å, order 0.00"], "forming": ["Ni–Si 2.34 Å, order 0.89", "H–C 1.10 Å, order 0.91"], "charge_on_the_first_reactants_atoms_e": 0.19, "spin_on_them": 1.86}]}], "rates": {"°C": [100, 200, 300, 400], "log10_rate_constant_cm3_per_molecule_and_s": {"ωB97M-V": [-36.2, -31.2, -27.8, -25.4], "PW6B95-D3(BJ)": [-35.4, -30.5, -27.3, -25.0], "PBE0-D3(BJ)": [-32.5, -28.2, -25.4, -23.3], "r²SCAN-D4": [-32.0, -27.8, -25.0, -23.0], "range": [4.2, 3.4, 2.8, 2.4]}, "ωB97M-V_log10_chance_per_collision": [-26.8, -21.8, -18.5, -16.2], "ωB97M-V_limited_at_300_°C_by": "a saddle", "ωB97M-V_tunnelling_factor_at_the_highest_saddle": [3.2, 2.0, 1.6, 1.4]}, "run_times": ["search over shapes, conformers and spins, with the learned potential OrbMol-v2, 4 runs (5 to 21 atoms): 13 to 137 s each on 4 vCPUs (AMD EPYC, Intel Xeon).", "ωB97X-D3(BJ) relaxations and vibrations, and single points in four functionals, in PySCF, 2 runs (15 to 21 atoms): 2,501 to 5,911 s each on 8 vCPUs (AMD EPYC, Intel Xeon).", "ωB97X-D3(BJ) relaxations and vibrations, and single points in four functionals, in PySCF, 2 runs (5 to 11 atoms): 24 to 154 s each on 4 vCPUs (AMD EPYC).", "search for a reaction's path, with the learned potential OrbMol-v2, 2 runs (26 atoms): 534 to 614 s each on 16 vCPUs (Intel Xeon).", "ωB97X-D3(BJ) saddle search and vibrations, and single points in four functionals, in PySCF (26 atoms): 7,049 s on 8 vCPUs (Intel Xeon).", "ωB97X-D3(BJ) relaxation of a complex, its vibrations, and single points in four functionals, in PySCF (26 atoms): 8,252 s on 8 vCPUs (Intel Xeon)."]}